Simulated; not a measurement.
{"formula": "Ti3Mn8In", "space_group": "Cm", "property": "Bader charges", "method": {"name": "r²SCAN, with Bader's analysis of the density", "program": "our DFT code", "known_error": "In our tests on over 100 crystals, our DFT code's and VASP's mean charges of an element differed by 0.01 e in the median, and by about 0.3 e at most, in perchlorates, where our DFT code's match a calculation with all the electrons."}, "notes": ["Sites are numbered by element in the order of the structure's list, and are given only where an element's atoms differ by 0.05 e or more.", "A Bader charge is not an oxidation state: in a salt it's usually smaller, and in an alloy it also counts how the atoms share the space.", "Our own script averages the atoms' charges, and gives any maximum of the density on a bond between two like atoms of a non-metal or metalloid to those atoms.", "Electrons between the atoms, as in an electride, count as an atom's unless the density has a maximum there.", "The remaining notes are on the crystal's structure and ground state.", "r²SCAN can give a metal moments that are too large, or that the real one lacks, and can choose the wrong order.", "r²SCAN's large moments on Mn made several metals' volumes over 5% too large in our tests."], "structure": {"cell": {"a": 8.652, "b": 5.134, "c": 8.02, "beta": 90.49}, "sites": [["Ti", "2a", 0, 0, 0], ["Ti", "2a", 0.0032, 0, 0.6542], ["Ti", "2a", 0.3122, 0, 0.1437], ["Mn", "2a", 0.4848, 0, 0.8311], ["Mn", "2a", 0.655, 0, 0.0742], ["Mn", "2a", 0.6629, 0, 0.578], ["Mn", "2a", 0.8368, 0, 0.3166], ["Mn", "4b", 0.0755, 0.2449, 0.32], ["Mn", "4b", 0.2454, 0.2469, 0.8355], ["In", "2a", 0.3264, 0, 0.5141]], "relaxed_in": "r²SCAN", "starting_structure": "a guess, made by putting other elements into a structure that a learned potential had relaxed, and scaling its cell"}, "values": {"mean_charges_e": {"Ti": 1.15, "Mn": -0.4, "In": -0.23}, "charges_of_unlike_sites_e": {"Ti1": 1.17, "Ti2": 1.12, "Ti3": 1.17, "Mn1": -0.44, "Mn2": -0.53, "Mn3": -0.25, "Mn4": -0.3, "Mn5": -0.35, "Mn6": -0.5}, "mean_basin_volumes_Å3": {"Ti": 11.9, "Mn": 15.3, "In": 20.1}}, "ground_state": {"method": "r²SCAN", "program": "our DFT code", "energy_above_hull_meV_per_atom": 6, "magnetic_order": "antiferromagnetic"}, "notes_on_the_results": {"notes": ["The remaining notes are on the crystal's structure and ground state.", "The crystal's relaxation began in space group P3m1 with 12 atoms in the primitive cell, and didn't keep that symmetry."]}, "run_times": {"this_property": ["Our DFT code, r²SCAN single point with Bader charges (24 atoms, 240 k-points, spin-polarised): 3.7 min on 16 vCPUs (AMD EPYC)."]}}